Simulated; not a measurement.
{"material": "Fm-3m Tl₂PtCl₆(111) on R-3 CrGeTe₃(0001)", "family": "junctions of semiconductors and insulators", "design": {"substrate": "CrGeTe3", "film": "Tl2PtCl6", "fit": 1}, "method": "One abrupt interface between two stoichiometric slabs in vacuum, at 0 K, with the film strained to the substrate. Indices are on the axes of each space group's standard setting. Each crystal was relaxed beforehand in r²SCAN+rVV10 in VASP. The learned potential PET-MAD ranked its faces and endings, and with D3 chose the arrangement, and but for magnetic metals and some other magnets set the film's thinning and inner displacements and each slab's far face, which DFT holds as they are. r²SCAN+rVV10 in our DFT code (PAW, 480 eV, dipole correction) relaxed up to 6 Å on each side of the interface, and the same atoms of each slab alone, for up to three pairs of endings. The values are those of the pair with the highest work of separation less the cost of its two cuts, which is the potential's less what the bare slabs gain in DFT. Band edges are those of the unstrained bulk crystals in HSE06, plus any spin–orbit shift, lined up by the atoms' potentials in each slab's middle, and followed to the interface along any field there. The spin–orbit shifts of CrGeTe₃ and Tl₂PtCl₆ are HSE06's own, on that build. They're how far the whole zone's edges move, against the mean potential, when the coupling is turned on.", "check_against_measurements": {"summary": "The valence offsets were compared with published measurements on 103 pairs, whatever face was measured, and the conduction offsets on 40, many of them derived from measured gaps. They were 0.91 and 0.93 eV off (root mean square). Half of the valence offsets were within 0.38 eV, but 19 missed by over 1 eV, and the worst by 3.9 eV. Sorted afterwards, those with a face that is said to be made neutral by a partly filled plane, or with a warning of a field, did no better than predicting no change, and those with a gap of over 6 eV were about 1.2 eV off. The work and the dipole are unchecked. About a fifth of the library was added after this comparison: most of its magnets, ordered alloys and semimetals, every crystal of over 24 atoms, and those with Pr, Nd or a noble gas.", "properties": {"valence offset": {"bar": "missed, with a mean error in a change of 0.92 eV, against a bar of 0.35 and 1.76 for predicting no change", "least_change_taken_as_resolved": "0.95 eV"}, "conduction offset": {"bar": "missed, with a mean error in a change of 0.70 eV, against a bar of 0.35 and 1.42 for predicting no change", "least_change_taken_as_resolved": "0.95 eV"}}}, "known_limit": "Our DFT code often warns that a k-mesh, which is shifted off Γ, lacks the crystal's symmetry. For 107 bulk crystals with that warning, the HSE06 gaps were within 0.1 eV of VASP's. Its effect on the slabs is untested.", "warnings": ["HSE06 can miss a magnet's gap by over 1 eV. It makes those of iron(III)'s and chromium(III)'s oxides too wide, and those of manganese(II)'s compounds too narrow.", "Nothing tests how far the two crystals would react in time, or whether this interface could be grown. Other faces, endings or oxygen contents can give very different values."], "caution": "Some of these results are doubtful; see the notes after them.", "substrate": {"formula": "CrGeTe3", "space_group": "R-3", "lattice_lengths_A": [6.875, 6.875, 20.793], "face": "(0001)", "cells_in_the_ending": 1, "outer_planes_before_relaxing": "Te₃, Ge at 0.5 Å, Cr₂ at 1.7 Å, Ge at 2.9 Å", "on_the_relaxed_bare_face": "each element's outermost atom lies at a depth of 0.0 Å for Te, 0.5 Å for Ge and 1.7 Å for Cr", "hse06_gap_eV": 0.55, "r2scan_rvv10_gap_without_spin_orbit_coupling_eV": 0.65, "spin_orbit_coupling_included": true, "bare_ionisation_energy_eV": 5.11, "bare_electron_affinity_eV": 4.56}, "film": {"formula": "Tl2PtCl6", "space_group": "Fm-3m", "lattice_lengths_A": [9.698, 9.698, 9.698], "face": "(111)", "cells_in_the_ending": 1, "outer_planes_before_relaxing": "TlCl₃, Pt at 1.4 Å, TlCl₃ at 2.8 Å", "on_the_relaxed_bare_face": "each element's outermost atom lies at a depth of 0.0 Å for Cl, 0.2 Å for Tl and 1.3 Å for Pt", "note": "The lattice lengths are the unstrained crystal's, and the bare levels the strained film's.", "hse06_gap_eV": 2.55, "r2scan_rvv10_gap_without_spin_orbit_coupling_eV": 1.67, "spin_orbit_coupling_included": true, "bare_ionisation_energy_eV": 7.48, "bare_electron_affinity_eV": 4.93}, "fit": "1 cell of Tl₂PtCl₆(111) on 1 of CrGeTe₃(0001), with [1-10] along [2-1-10], in 40.9 Å² and 76 atoms; the film is strained by +0.3% and +0.3% in the plane and −0.1% along its normal", "values": {"valence_offset_eV": -2.12, "conduction_offset_eV": -0.13, "work_of_separation_J_per_m2": 0.29, "shortest_distance_across_A": 3.59, "interface_dipole_eV": 0.24, "alignment": "between types I and II, as the two conduction edges are nearly level"}, "standard_errors": {}, "definitions": {"valence_offset_eV": "The film's valence edge less the substrate's.", "conduction_offset_eV": "The film's conduction edge less the substrate's.", "work_of_separation_J_per_m2": "The energy to part the interface into two relaxed slabs, with the film still strained.", "shortest_distance_across_A": "The shortest distance between an atom of the substrate and one of the film.", "interface_dipole_eV": "How far joining raises the film's levels against the substrate's, from where a common vacuum level puts them."}, "search": ["the learned potential PET-MAD, with D3's dispersion, relaxed 32 placings, and has a work of separation of 0.33 J/m² for this one", "CrGeTe₃ ends, before relaxing and in one cell of its face, in Te₃, Ge at 0.5 Å, Cr₂ at 1.7 Å, Ge at 2.9 Å", "Tl₂PtCl₆ ends, before relaxing and in one cell of its face, in TlCl₃, Pt at 1.4 Å, TlCl₃ at 2.8 Å", "the potential has no spin, and was given Al in place of Cr", "in the search, magnetic CrGeTe₃ kept its bulk's structure throughout"], "other_endings": [], "bonding": "shortest distance across 3.59 Å (Tl–Te, the film's atom first); contacts within 1.17 times their covalent radii and 0.7 Å of both atoms' shortest: none", "magnetism": ["bulk CrGeTe₃ is ferromagnetic, with 3.3 µB on Cr and 3.0 µB for each formula unit, which came lowest from 8 collinear starts in VASP's r²SCAN before it was relaxed, though another nearly ties with it; longer and non-collinear orders weren't tried, and the real crystal's may differ", "in our DFT code's spheres, which differ from VASP's, its magnetic atoms nearest the interface have 3.2 µB on Cr, against 3.2 µB on Cr at the bare face; inside the slab they have 3.2 µB on Cr", "CrGeTe₃'s spin–orbit shifts are for one arbitrary direction of its spins", "with spins started as in the bulk, the joined cell has 24.0 µB, and its parts 24.0"], "moments_of_the_structures_atoms_bohr_magnetons": [-0.09, -0.09, -0.09, 0.03, 3.2, 3.19, 0.03, -0.09, -0.09, -0.09, -0.09, -0.09, -0.09, 0.03, 3.2, 3.2, 0.03, -0.09, -0.09, -0.09, -0.09, -0.09, -0.09, 0.03, 3.2, 3.2, 0.03, -0.09, -0.09, -0.09, -0.09, -0.09, -0.09, 0.03, 3.19, 3.19, 0.03, -0.1, -0.09, -0.09, 0.0, -0.0, -0.0, -0.0, 0.0, -0.0, -0.0, -0.0, 0.0, 0.0, -0.0, -0.0, -0.0, 0.0, -0.0, -0.0, -0.0, 0.0, 0.0, -0.0, 0.0, 0.0, 0.0, -0.0, -0.0, -0.0, -0.0, -0.0, -0.0, -0.0, -0.0, 0.0, -0.0, -0.0, -0.0, -0.0], "structure": {"cell_A": [[6.875, 0.0, 0.0], [3.438, 5.954, 0.0], [0.0, 0.0, 60.48]], "symbols": "Te Te Te Ge Cr Cr Ge Te Te Te Te Te Te Ge Cr Cr Ge Te Te Te Te Te Te Ge Cr Cr Ge Te Te Te Te Te Te Ge Cr Cr Ge Te Te Te Tl Cl Cl Cl Pt Cl Cl Cl Tl Tl Cl Cl Cl Pt Cl Cl Cl Tl Tl Cl Cl Cl Pt Cl Cl Cl Tl Tl Cl Cl Cl Pt Cl Cl Cl Tl", "substrate_atoms": 40, "positions_from_the_learned_potential_A": [[2.15, 0.2, 6.7], [5.62, 1.76, 6.7], [2.54, 3.99, 6.7], [6.88, 3.97, 7.23], [3.44, 1.98, 8.4], [6.88, 0.0, 8.45], [6.88, 3.97, 9.62], [1.29, 1.78, 10.15], [4.69, 0.22, 10.15], [4.34, 3.95, 10.15], [9.03, 4.17, 13.63], [5.62, 5.73, 13.63], [5.97, 2.0, 13.63], [3.44, 1.98, 14.16], [3.44, 5.95, 15.33], [6.88, 3.97, 15.38], [3.44, 1.98, 16.55], [8.16, 5.75, 17.08], [4.69, 4.19, 17.08], [7.78, 1.96, 17.08], [5.59, 2.19, 20.56], [2.19, 3.75, 20.56], [2.54, 0.02, 20.56], [3.44, 5.95, 21.1], [6.88, 3.97, 22.26], [3.44, 1.98, 22.31], [3.44, 5.95, 23.48], [4.72, 3.77, 24.01], [8.13, 2.21, 24.01], [7.78, 5.93, 24.01], [2.15, 0.2, 27.49], [5.62, 1.76, 27.49], [2.54, 3.99, 27.49], [6.88, 3.97, 28.03], [3.44, 1.98, 29.2], [6.88, 0.0, 29.24], [6.88, 3.97, 30.41], [1.29, 1.78, 30.94], [4.69, 0.22, 30.94], [4.34, 3.95, 30.94], [4.77, 0.2, 53.71], [2.98, 3.14, 53.78], [6.54, 3.14, 53.78], [1.31, 0.27, 53.77], [1.32, 2.19, 52.44], [6.54, 1.24, 51.09], [2.95, 1.23, 51.08], [8.2, 4.09, 51.08], [4.76, 4.17, 51.02], [1.32, 2.19, 48.21], [6.44, 5.09, 48.14], [3.13, 5.17, 48.15], [4.7, 2.26, 48.14], [4.76, 4.17, 46.81], [3.08, 3.26, 45.47], [6.39, 3.17, 45.47], [1.37, 0.13, 45.47], [4.76, 0.2, 45.4], [4.75, 4.18, 42.61], [6.44, 1.12, 42.55], [3.13, 1.2, 42.55], [8.14, 4.24, 42.54], [4.76, 0.2, 41.21], [6.51, 5.25, 39.88], [9.82, 5.16, 39.88], [4.81, 2.12, 39.88], [1.32, 2.19, 39.81], [4.76, 0.21, 37.05], [2.96, 3.14, 36.92], [6.57, 3.15, 36.92], [1.32, 0.31, 36.95], [1.32, 2.18, 35.55], [6.52, 1.2, 34.24], [2.99, 1.2, 34.23], [8.2, 4.06, 34.16], [4.77, 4.19, 34.51]], "relaxed_positions_A": [[2.15, 0.2, 6.7], [5.62, 1.76, 6.7], [2.54, 3.99, 6.7], [6.88, 3.97, 7.23], [3.44, 1.98, 8.4], [6.88, 0.0, 8.45], [6.88, 3.97, 9.62], [1.29, 1.78, 10.15], [4.69, 0.22, 10.15], [4.34, 3.95, 10.15], [9.03, 4.17, 13.63], [5.62, 5.73, 13.63], [5.97, 2.0, 13.63], [3.44, 1.98, 14.16], [3.44, 5.95, 15.33], [6.88, 3.97, 15.38], [3.44, 1.98, 16.55], [8.16, 5.75, 17.08], [4.69, 4.19, 17.08], [7.78, 1.96, 17.08], [5.59, 2.19, 20.56], [2.19, 3.75, 20.56], [2.54, 0.02, 20.56], [3.44, 5.95, 21.1], [6.88, 3.97, 22.26], [3.44, 1.98, 22.31], [3.44, 5.95, 23.48], [4.72, 3.77, 24.01], [8.13, 2.21, 24.01], [7.78, 5.93, 24.01], [2.16, 0.2, 27.49], [5.62, 1.77, 27.49], [2.53, 3.98, 27.49], [6.87, 3.97, 28.03], [3.43, 1.98, 29.2], [6.87, 0.01, 29.23], [6.89, 3.97, 30.41], [1.28, 1.78, 30.93], [4.7, 0.22, 30.96], [4.34, 3.96, 30.93], [4.77, 0.2, 53.69], [2.98, 3.14, 53.75], [6.54, 3.15, 53.76], [1.31, 0.27, 53.75], [1.32, 2.19, 52.42], [6.54, 1.24, 51.06], [2.96, 1.23, 51.05], [8.2, 4.09, 51.06], [4.76, 4.17, 51.0], [1.32, 2.19, 48.19], [6.44, 5.09, 48.12], [3.13, 5.17, 48.12], [4.7, 2.26, 48.12], [4.76, 4.17, 46.79], [3.08, 3.27, 45.45], [6.39, 3.17, 45.45], [1.37, 0.13, 45.45], [4.76, 0.2, 45.38], [4.76, 4.18, 42.59], [6.44, 1.12, 42.53], [3.13, 1.2, 42.53], [8.14, 4.24, 42.52], [4.76, 0.21, 41.19], [6.52, 5.25, 39.86], [9.82, 5.16, 39.85], [4.81, 2.12, 39.86], [1.32, 2.19, 39.79], [4.76, 0.21, 37.01], [2.96, 3.14, 36.92], [6.57, 3.15, 36.92], [1.32, 0.31, 36.96], [1.32, 2.18, 35.56], [6.53, 1.21, 34.26], [2.98, 1.2, 34.25], [8.2, 4.06, 34.18], [4.76, 4.18, 34.49]], "largest_force_eV_per_A": 0.065}, "notes_on_the_results": {"warnings": ["The comparison with measurements had no search of the whole zone, and took every spin–orbit shift from r²SCAN, so it doesn't test how the edges of CrGeTe₃ and Tl₂PtCl₆ are found here."]}, "run_times": ["structure search with the learned potential PET-MAD and D3 (76 atoms): 185 s on 16 vCPUs (Intel Xeon).", "r²SCAN+rVV10 potentials and edges of a bulk crystal in our DFT code, 2 runs (9 to 10 atoms): 7 to 16 s each on 16 vCPUs (AMD EPYC).", "HSE06 band edges of a bulk crystal in our DFT code, 2 runs (9 to 10 atoms): 12 to 57 s each on 16 vCPUs (AMD EPYC, Intel Xeon).", "r²SCAN+rVV10 relaxation of a slab in our DFT code, 3 runs (36 to 76 atoms): 45 to 302 s each on 16 vCPUs (AMD EPYC).", "r²SCAN+rVV10 single point of a slab in our DFT code, 3 runs (36 to 76 atoms): 21 to 215 s each on 16 vCPUs (AMD EPYC, Intel Xeon).", "HSE06 band edges of CrGeTe₃, at listed points and over the zone, in our DFT code (10 atoms): 70 s on 16 vCPUs (AMD EPYC).", "HSE06 band edges of CrGeTe₃ over the zone, without and with spin–orbit coupling, each started from r²SCAN, in our DFT code (10 atoms): 4,321 s on 16 vCPUs (Intel Xeon).", "HSE06 band edges of Tl₂PtCl₆, at listed points and over the zone, in our DFT code (9 atoms): 13 s on 16 vCPUs (AMD EPYC).", "HSE06 band edges of Tl₂PtCl₆ over the zone, without and with spin–orbit coupling, each started from r²SCAN, in our DFT code (9 atoms): 64 s on 16 vCPUs (Intel Xeon)."]}